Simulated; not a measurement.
{"series": "Diffusion of Ti along the Σ5 (001) twist boundary of metals", "what_changes": "the host", "about": "These values are gathered from the members' own records, and the series may have further members that aren't given here. A pair of members is compared in the methods that have both. The methods disagree on it if two put it in opposite orders, each by more than any stated margin, and it's otherwise too close to tell if one is within that margin. Signs are counted likewise. A percentage is null where the mean size is within the margin. Agreement between methods doesn't show that they're right.", "quantities": [{"quantity": "activation energy in the easiest direction, in eV", "methods_and_checks": ["r²SCAN forms and saddles in the DFT code, from a learned potential's search, with the other methods as single points on those structures, scaled to their own lattices. They're at 0 K, with one defect in a small periodic cell. Each activation energy counts from the lowest state in its own cell, so a boundary that binds the mover can have a higher one than the crystal and still carry more. H, B, C, N and O were made to travel only as interstitials. This sort missed its lab check, of activation energies in metals. Differences between guests in one metal were off by 0.41 eV, or 148% of their measured size. Differences between metals' self-diffusion were off by 0.50 eV, or 54% of their measured size. Most guests' measurements are of the triple product, which includes segregation, and were compared with the route's top over the guest in the perfect crystal. The median of three of our higher-energy boundaries stood for a polycrystal. Each was taken in its easiest direction, though a real polycrystal needs the harder ones too."], "members": [{"member": "Al (fcc)", "note": "For Ti in place of Al, with one Al vacancy, at the boundary: at its highest point in either direction the two sides have sheared by 0.6 Å, which one defect couldn't do to a wide boundary, so that barrier may depend on the cell's width. ", "r²SCAN": 1.81, "PBEsol": 1.68, "RPBE": 1.58}, {"member": "Cu (fcc)", "note": "For Ti in place of Cu, with one Cu vacancy, at the boundary: at its highest point in either direction the two sides have sheared by 0.4 Å, which one defect couldn't do to a wide boundary, so that barrier may depend on the cell's width. ", "r²SCAN": 0.87, "PBEsol": 0.91, "RPBE": 0.75}, {"member": "Mo (bcc)", "r²SCAN": 2.57, "PBEsol": 2.68, "RPBE": 2.52}, {"member": "Rh (fcc)", "r²SCAN": 1.95, "PBEsol": 2.05, "RPBE": 1.77}, {"member": "W (bcc)", "r²SCAN": 4.11, "PBEsol": 4.02, "RPBE": 3.79}, {"member": "Ir (fcc)", "r²SCAN": 2.76, "PBEsol": 2.85, "RPBE": 2.53}], "agreement": {"margin": 0.05, "all methods": {"on_each_member's_sign": {"agree": 6, "disagree": 0}, "on_each_pair's_order": {"agree": 14, "disagree": 0, "too_close_to_tell": 1}}, "PBEsol against r²SCAN": {"on_each_member's_sign": {"agree": 6, "disagree": 0}, "on_each_pair's_order": {"agree": 15, "disagree": 0}, "mean_difference": 0.02, "mean_absolute_difference_as_percent_of_the_mean_size": 4.0, "mean_absolute_difference_in_changes_between_members_as_percent_of_their_mean_size": 9.3}, "RPBE against r²SCAN": {"on_each_member's_sign": {"agree": 6, "disagree": 0}, "on_each_pair's_order": {"agree": 14, "disagree": 0, "too_close_to_tell": 1}, "mean_difference": -0.188, "mean_absolute_difference_as_percent_of_the_mean_size": 8.0, "mean_absolute_difference_in_changes_between_members_as_percent_of_their_mean_size": 8.8}}}, {"quantity": "segregation energy of the lowest state, in eV (negative where it's bound)", "methods_and_checks": [{"for": ["Al (fcc)"], "about": "r²SCAN forms and saddles in the DFT code, from a learned potential's search, with the other methods as single points on those structures, scaled to their own lattices. They're at 0 K, with one defect in a small periodic cell. Each activation energy counts from the lowest state in its own cell, so a boundary that binds the mover can have a higher one than the crystal and still carry more. H, B, C, N and O were made to travel only as interstitials. This sort missed its lab check, of activation energies in metals. Differences between guests in one metal were off by 0.41 eV, or 148% of their measured size. Differences between metals' self-diffusion were off by 0.50 eV, or 54% of their measured size. Most guests' measurements are of the triple product, which includes segregation, and were compared with the route's top over the guest in the perfect crystal. The median of three of our higher-energy boundaries stood for a polycrystal. Each was taken in its easiest direction, though a real polycrystal needs the harder ones too. The perfect crystal's energy, from which a segregation energy counts, is corrected to a cell of 256 sites, by r²SCAN's change there, in every method. Ti in Al still feels its images in these cells. "}, {"for": ["Cu (fcc)", "Mo (bcc)", "Rh (fcc)", "W (bcc)", "Ir (fcc)"], "about": "r²SCAN forms and saddles in the DFT code, from a learned potential's search, with the other methods as single points on those structures, scaled to their own lattices. They're at 0 K, with one defect in a small periodic cell. Each activation energy counts from the lowest state in its own cell, so a boundary that binds the mover can have a higher one than the crystal and still carry more. H, B, C, N and O were made to travel only as interstitials. This sort missed its lab check, of activation energies in metals. Differences between guests in one metal were off by 0.41 eV, or 148% of their measured size. Differences between metals' self-diffusion were off by 0.50 eV, or 54% of their measured size. Most guests' measurements are of the triple product, which includes segregation, and were compared with the route's top over the guest in the perfect crystal. The median of three of our higher-energy boundaries stood for a polycrystal. Each was taken in its easiest direction, though a real polycrystal needs the harder ones too."}], "members": [{"member": "Al (fcc)", "note": "For Ti in place of Al, with one Al vacancy, at the boundary: at its highest point in either direction the two sides have sheared by 0.6 Å, which one defect couldn't do to a wide boundary, so that barrier may depend on the cell's width. ", "r²SCAN": -0.26, "PBEsol": -0.22, "RPBE": -0.21}, {"member": "Cu (fcc)", "note": "For Ti in place of Cu, with one Cu vacancy, at the boundary: at its highest point in either direction the two sides have sheared by 0.4 Å, which one defect couldn't do to a wide boundary, so that barrier may depend on the cell's width. ", "r²SCAN": -0.3, "PBEsol": -0.29, "RPBE": -0.22}, {"member": "Mo (bcc)", "r²SCAN": 0.12, "PBEsol": 0.18, "RPBE": 0.12}, {"member": "Rh (fcc)", "r²SCAN": -0.16, "PBEsol": -0.16, "RPBE": -0.14}, {"member": "W (bcc)", "r²SCAN": -0.04, "PBEsol": 0.07, "RPBE": 0.0}, {"member": "Ir (fcc)", "r²SCAN": -0.18, "PBEsol": -0.18, "RPBE": -0.17}], "agreement": {"margin": 0.05, "all methods": {"on_each_member's_sign": {"agree": 5, "disagree": 0, "too_close_to_tell": 1}, "on_each_pair's_order": {"agree": 11, "disagree": 0, "too_close_to_tell": 4}}, "PBEsol against r²SCAN": {"on_each_member's_sign": {"agree": 5, "disagree": 0, "too_close_to_tell": 1}, "on_each_pair's_order": {"agree": 12, "disagree": 0, "too_close_to_tell": 3}, "mean_difference": 0.0367, "mean_absolute_difference_as_percent_of_the_mean_size": 20.8, "mean_absolute_difference_in_changes_between_members_as_percent_of_their_mean_size": 27.3}, "RPBE against r²SCAN": {"on_each_member's_sign": {"agree": 5, "disagree": 0, "too_close_to_tell": 1}, "on_each_pair's_order": {"agree": 11, "disagree": 0, "too_close_to_tell": 4}, "mean_difference": 0.0333, "mean_absolute_difference_as_percent_of_the_mean_size": 18.9, "mean_absolute_difference_in_changes_between_members_as_percent_of_their_mean_size": 19.4}}}, {"quantity": "activation energy in the easiest direction less the perfect crystal's, in eV", "methods_and_checks": ["r²SCAN forms and saddles in the DFT code, from a learned potential's search, with the other methods as single points on those structures, scaled to their own lattices. They're at 0 K, with one defect in a small periodic cell. Each activation energy counts from the lowest state in its own cell, so a boundary that binds the mover can have a higher one than the crystal and still carry more. H, B, C, N and O were made to travel only as interstitials. This sort missed its lab check, of activation energies in metals. Differences between guests in one metal were off by 0.41 eV, or 148% of their measured size. Differences between metals' self-diffusion were off by 0.50 eV, or 54% of their measured size. Most guests' measurements are of the triple product, which includes segregation, and were compared with the route's top over the guest in the perfect crystal. The median of three of our higher-energy boundaries stood for a polycrystal. Each was taken in its easiest direction, though a real polycrystal needs the harder ones too."], "members": [{"member": "Al (fcc)", "note": "For Ti in place of Al, with one Al vacancy, at the boundary: at its highest point in either direction the two sides have sheared by 0.6 Å, which one defect couldn't do to a wide boundary, so that barrier may depend on the cell's width. ", "r²SCAN": -0.51, "PBEsol": -0.59, "RPBE": -0.48}, {"member": "Cu (fcc)", "note": "For Ti in place of Cu, with one Cu vacancy, at the boundary: at its highest point in either direction the two sides have sheared by 0.4 Å, which one defect couldn't do to a wide boundary, so that barrier may depend on the cell's width. ", "r²SCAN": -1.0, "PBEsol": -1.06, "RPBE": -0.86}, {"member": "Mo (bcc)", "r²SCAN": -1.99, "PBEsol": -1.71, "RPBE": -1.57}, {"member": "Rh (fcc)", "r²SCAN": -1.77, "PBEsol": -2.03, "RPBE": -1.69}, {"member": "W (bcc)", "r²SCAN": -1.47, "PBEsol": -1.26, "RPBE": -1.19}, {"member": "Ir (fcc)", "r²SCAN": -1.67, "PBEsol": -1.95, "RPBE": -1.63}], "agreement": {"margin": 0.05, "all methods": {"on_each_member's_sign": {"agree": 6, "disagree": 0}, "on_each_pair's_order": {"agree": 13, "disagree": 2}}, "PBEsol against r²SCAN": {"on_each_member's_sign": {"agree": 6, "disagree": 0}, "on_each_pair's_order": {"agree": 13, "disagree": 2}, "mean_difference": -0.0317, "mean_absolute_difference_as_percent_of_the_mean_size": 13.9, "mean_absolute_difference_in_changes_between_members_as_percent_of_their_mean_size": 42.7}, "RPBE against r²SCAN": {"on_each_member's_sign": {"agree": 6, "disagree": 0}, "on_each_pair's_order": {"agree": 13, "disagree": 2}, "mean_difference": 0.165, "mean_absolute_difference_as_percent_of_the_mean_size": 11.8, "mean_absolute_difference_in_changes_between_members_as_percent_of_their_mean_size": 27.5}}}, {"quantity": "activation energy of that mover's dilute flux in the easiest direction less the perfect crystal's, in eV (with the segregation energy counted)", "methods_and_checks": [{"for": ["Al (fcc)"], "about": "r²SCAN forms and saddles in the DFT code, from a learned potential's search, with the other methods as single points on those structures, scaled to their own lattices. They're at 0 K, with one defect in a small periodic cell. Each activation energy counts from the lowest state in its own cell, so a boundary that binds the mover can have a higher one than the crystal and still carry more. H, B, C, N and O were made to travel only as interstitials. This sort missed its lab check, of activation energies in metals. Differences between guests in one metal were off by 0.41 eV, or 148% of their measured size. Differences between metals' self-diffusion were off by 0.50 eV, or 54% of their measured size. Most guests' measurements are of the triple product, which includes segregation, and were compared with the route's top over the guest in the perfect crystal. The median of three of our higher-energy boundaries stood for a polycrystal. Each was taken in its easiest direction, though a real polycrystal needs the harder ones too. The perfect crystal's energy, from which a segregation energy counts, is corrected to a cell of 256 sites, by r²SCAN's change there, in every method. Ti in Al still feels its images in these cells. "}, {"for": ["Cu (fcc)", "Mo (bcc)", "Rh (fcc)", "W (bcc)", "Ir (fcc)"], "about": "r²SCAN forms and saddles in the DFT code, from a learned potential's search, with the other methods as single points on those structures, scaled to their own lattices. They're at 0 K, with one defect in a small periodic cell. Each activation energy counts from the lowest state in its own cell, so a boundary that binds the mover can have a higher one than the crystal and still carry more. H, B, C, N and O were made to travel only as interstitials. This sort missed its lab check, of activation energies in metals. Differences between guests in one metal were off by 0.41 eV, or 148% of their measured size. Differences between metals' self-diffusion were off by 0.50 eV, or 54% of their measured size. Most guests' measurements are of the triple product, which includes segregation, and were compared with the route's top over the guest in the perfect crystal. The median of three of our higher-energy boundaries stood for a polycrystal. Each was taken in its easiest direction, though a real polycrystal needs the harder ones too."}], "members": [{"member": "Al (fcc)", "note": "For Ti in place of Al, with one Al vacancy, at the boundary: at its highest point in either direction the two sides have sheared by 0.6 Å, which one defect couldn't do to a wide boundary, so that barrier may depend on the cell's width. ", "r²SCAN": -0.77, "PBEsol": -0.81, "RPBE": -0.69}, {"member": "Cu (fcc)", "note": "For Ti in place of Cu, with one Cu vacancy, at the boundary: at its highest point in either direction the two sides have sheared by 0.4 Å, which one defect couldn't do to a wide boundary, so that barrier may depend on the cell's width. ", "r²SCAN": -1.3, "PBEsol": -1.35, "RPBE": -1.09}, {"member": "Mo (bcc)", "r²SCAN": -1.88, "PBEsol": -1.53, "RPBE": -1.45}, {"member": "Rh (fcc)", "r²SCAN": -1.93, "PBEsol": -2.18, "RPBE": -1.83}, {"member": "W (bcc)", "r²SCAN": -1.5, "PBEsol": -1.2, "RPBE": -1.19}, {"member": "Ir (fcc)", "r²SCAN": -1.86, "PBEsol": -2.13, "RPBE": -1.8}], "agreement": {"margin": 0.05, "all methods": {"on_each_member's_sign": {"agree": 6, "disagree": 0}, "on_each_pair's_order": {"agree": 11, "disagree": 1, "too_close_to_tell": 3}}, "PBEsol against r²SCAN": {"on_each_member's_sign": {"agree": 6, "disagree": 0}, "on_each_pair's_order": {"agree": 11, "disagree": 1, "too_close_to_tell": 3}, "mean_difference": 0.00667, "mean_absolute_difference_as_percent_of_the_mean_size": 13.6, "mean_absolute_difference_in_changes_between_members_as_percent_of_their_mean_size": 60.3}, "RPBE against r²SCAN": {"on_each_member's_sign": {"agree": 6, "disagree": 0}, "on_each_pair's_order": {"agree": 12, "disagree": 0, "too_close_to_tell": 3}, "mean_difference": 0.198, "mean_absolute_difference_as_percent_of_the_mean_size": 12.9, "mean_absolute_difference_in_changes_between_members_as_percent_of_their_mean_size": 33.5}}}]}